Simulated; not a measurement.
{"material": "Pmc2₁ ScAlN₂(110) [wurtzite (10-10)] on P-4m2 AlGaAs₂(100) [zincblende (110)]", "family": "junctions of semiconductors and insulators", "design": {"substrate": "AlGaAs2", "film": "ScAlN2", "fit": 1}, "method": "One abrupt interface between two stoichiometric slabs in vacuum, at 0 K, with the film strained to the substrate. Indices are on the axes of each space group's standard setting. Each crystal was relaxed beforehand in r²SCAN+rVV10 in VASP. The learned potential PET-MAD ranked its faces and endings, and with D3 chose the arrangement, and but for magnetic metals and some other magnets set the film's thinning and inner displacements and each slab's far face, which DFT holds as they are. r²SCAN+rVV10 in our DFT code (PAW, 480 eV, dipole correction) relaxed up to 6 Å on each side of the interface, and the same atoms of each slab alone, for up to three pairs of endings. The values are those of the pair with the highest work of separation less the cost of its two cuts, which is the potential's less what the bare slabs gain in DFT. Band edges are those of the unstrained bulk crystals in HSE06, plus any spin–orbit shift from r²SCAN in VASP, lined up by the atoms' potentials in each slab's middle, and followed to the interface along any field there.", "check_against_measurements": {"summary": "The valence offsets were compared with published measurements on 103 pairs, whatever face was measured, and the conduction offsets on 40, many of them derived from measured gaps. They were 0.91 and 0.93 eV off (root mean square). Half of the valence offsets were within 0.38 eV, but 19 missed by over 1 eV, and the worst by 3.9 eV. Sorted afterwards, those with a face that is said to be made neutral by a partly filled plane, or with a warning of a field, did no better than predicting no change, and those with a gap of over 6 eV were about 1.2 eV off. The work and the dipole are unchecked. About a fifth of the library was added after this comparison: most of its magnets, ordered alloys and semimetals, every crystal of over 24 atoms, and those with Pr, Nd or a noble gas.", "properties": {"valence offset": {"bar": "missed, with a mean error in a change of 0.92 eV, against a bar of 0.35 and 1.76 for predicting no change", "least_change_taken_as_resolved": "0.95 eV"}, "conduction offset": {"bar": "missed, with a mean error in a change of 0.70 eV, against a bar of 0.35 and 1.42 for predicting no change", "least_change_taken_as_resolved": "0.95 eV"}}}, "warnings": ["Under this face, AlGaAs₂'s ordered cell has planes with unlike shares of Ga and Al, where a random alloy's are alike. So its bare levels and the values belong to this ordering and ending, and needn't be the alloy's.", "AlGaAs₂ is a small ordered cell, which stands for a crystal whose mixed atoms are usually disordered. Its gap and band edges may differ from a random one's by a few tenths of an eV.", "ScAlN₂ is a small ordered cell, which stands for a crystal whose mixed atoms are usually disordered. Its gap and band edges may differ from a random one's by a few tenths of an eV.", "Nothing tests how far the two crystals would react in time, or whether this interface could be grown. Other faces, endings or oxygen contents can give very different values."], "substrate": {"formula": "AlGaAs2", "space_group": "P-4m2", "lattice_lengths_A": [3.996, 3.996, 5.672], "face": "(100)", "cells_in_the_ending": 1, "outer_planes_before_relaxing": "AlAs, GaAs at 2.0 Å", "on_the_relaxed_bare_face": "each element's outermost atom lies at a depth of 0.0 Å for As, 0.7 Å for Al and 2.1 Å for Ga", "hse06_gap_eV": 1.75, "r2scan_rvv10_gap_without_spin_orbit_coupling_eV": 1.46, "spin_orbit_coupling_included": true, "bare_ionisation_energy_eV": 5.41, "bare_electron_affinity_eV": 3.66}, "film": {"formula": "ScAlN2", "space_group": "Pmc2_1", "lattice_lengths_A": [3.322, 5.916, 4.934], "face": "(110)", "cells_in_the_ending": 1, "outer_planes_before_relaxing": "ScAlN₂, ScAlN₂ at 1.0 Å, ScAlN₂ at 3.0 Å", "on_the_relaxed_bare_face": "each element's outermost atom lies at a depth of 0.0 Å for Sc, 0.1 Å for N and 0.4 Å for Al", "note": "The lattice lengths are the unstrained crystal's, and the bare levels the strained film's.", "hse06_gap_eV": 4.21, "r2scan_rvv10_gap_without_spin_orbit_coupling_eV": 3.37, "spin_orbit_coupling_included": false, "bare_ionisation_energy_eV": 5.2, "bare_electron_affinity_eV": 0.99}, "fit": "2 cells of ScAlN₂(110) on 3 of AlGaAs₂(100), with [1-10] along [011], in 68.0 Å² and 184 atoms; the film is strained by +2.3% and −0.7% in the plane and −1.2% along its normal", "values": {"valence_offset_eV": -1.45, "conduction_offset_eV": 1.01, "work_of_separation_J_per_m2": 1.26, "shortest_distance_across_A": 1.88, "interface_dipole_eV": -1.65, "alignment": "straddling (type I), with the lower conduction edge in AlGaAs₂ and the higher valence edge in AlGaAs₂"}, "standard_errors": {}, "definitions": {"valence_offset_eV": "The film's valence edge less the substrate's.", "conduction_offset_eV": "The film's conduction edge less the substrate's.", "work_of_separation_J_per_m2": "The energy to part the interface into two relaxed slabs, with the film still strained.", "shortest_distance_across_A": "The shortest distance between an atom of the substrate and one of the film.", "interface_dipole_eV": "How far joining raises the film's levels against the substrate's, from where a common vacuum level puts them."}, "search": ["the learned potential PET-MAD, with D3's dispersion, relaxed 32 placings of 2 pairs of endings, and has a work of separation of 1.29 J/m² for this one", "AlGaAs₂ ends, before relaxing and in one cell of its face, in AlAs, GaAs at 2.0 Å", "ScAlN₂ ends, before relaxing and in one cell of its face, in ScAlN₂, ScAlN₂ at 1.0 Å, ScAlN₂ at 3.0 Å", "AlGaAs₂'s indices are on its ordered cell's axes, and its (100) is the (110) face of its parent zincblende", "ScAlN₂'s indices are on its ordered cell's axes, and its (110) is the (10-10) face of its parent wurtzite"], "other_endings": ["in the same DFT with AlGaAs₂ ending in GaAs, AlAs at 2.0 Å, which ranks 0.34 J/m² behind: valence offset −1.28 eV, conduction offset +1.18 eV, dipole −1.59 eV and work of separation 0.93 J/m², with a bare ionisation energy of 5.51 eV for AlGaAs₂ and N–Ga nearest across (its joined cell's furthest atom, of Ga, moved 0.78 Å)"], "bonding": "shortest distance across 1.88 Å (N–Al, the film's atom first); contacts within 1.17 times their covalent radii and 0.7 Å of both atoms' shortest: N–Al 2.9 per nm² at 1.88 Å, Al–As 1.5 per nm² at 2.54 Å, Sc–As 4.4 per nm² at 2.65–3.21 Å, Sc–Al 1.5 per nm² at 3.27 Å", "structure": {"cell_A": [[3.996, 5.672, 0.0], [-7.992, 5.672, 0.0], [0.0, 0.0, 56.0]], "symbols": "Ga As Al As Ga As Al As Ga As Al As Ga As Al As Ga As Al As Ga As Al As Ga As Al As Ga As Al As Ga As Al As Ga As Al As Ga As Al As Ga As Al As Ga As Al As Ga As Al As Ga As Al As Ga As Al As Ga As Al As Ga As Al As N Sc Al N N Al Sc N N Sc Al N N Al Sc N N Sc Al N N Al Sc N N Sc Al N N Al Sc N N Sc Al N N Al Sc N N Sc Al N N Al Sc N N Sc Al N N Al Sc N N Sc Al N N Al Sc N N Sc Al N N Al Sc N N Sc Al N N Al Sc N N Sc Al N N Al Sc N N Sc Al N N Al Sc N N Sc Al N N Al Sc N N Sc Al N N Al Sc N", "substrate_atoms": 72, "positions_from_the_learned_potential_A": [[-4.0, 5.25, 7.45], [-2.0, 9.75, 6.76], [-2.0, 8.52, 8.89], [-4.0, 7.1, 9.01], [-3.99, 5.65, 11.0], [-2.0, 9.89, 10.96], [-2.0, 8.51, 12.98], [-4.0, 7.09, 12.98], [-4.0, 5.67, 14.98], [-2.0, 9.92, 14.98], [-2.0, 8.51, 16.98], [-4.0, 7.09, 16.98], [-4.0, 5.67, 18.98], [-2.0, 9.92, 18.98], [-2.0, 8.51, 20.97], [-4.0, 7.09, 20.97], [-4.0, 5.67, 22.97], [-2.0, 9.92, 22.97], [-2.0, 8.58, 25.06], [-3.97, 7.1, 25.0], [-4.11, 5.82, 27.11], [-1.92, 9.86, 27.2], [-1.74, 8.28, 29.33], [-4.11, 7.43, 29.01], [-4.0, 10.93, 7.45], [1.99, 4.08, 6.76], [2.0, 2.85, 8.89], [-0.0, 1.43, 9.01], [-3.99, 11.33, 11.0], [2.0, 4.22, 10.96], [2.0, 2.84, 12.98], [-0.0, 1.42, 12.98], [0.0, 0.0, 14.98], [2.0, 4.25, 14.98], [2.0, 2.84, 16.98], [-0.0, 1.42, 16.98], [0.0, 0.0, 18.98], [2.0, 4.25, 18.98], [2.0, 2.84, 20.97], [-0.0, 1.42, 20.97], [0.0, 0.0, 22.97], [2.0, 4.25, 22.97], [-5.98, 8.47, 24.96], [-0.01, 1.4, 24.96], [-3.93, 11.24, 26.9], [2.0, 4.22, 26.95], [1.71, 3.03, 29.09], [0.06, 1.25, 28.91], [-0.0, 5.25, 7.45], [-2.0, 4.08, 6.76], [-2.0, 2.85, 8.89], [-0.0, 7.1, 9.01], [0.0, 5.65, 11.0], [-2.0, 4.22, 10.96], [-2.0, 2.84, 12.98], [-0.0, 7.09, 12.98], [-0.0, 5.67, 14.98], [-2.0, 4.25, 14.98], [-2.0, 2.84, 16.98], [-0.0, 7.09, 16.98], [-0.0, 5.67, 18.98], [-2.0, 4.25, 18.98], [-2.0, 2.84, 20.97], [-0.0, 7.09, 20.97], [-0.0, 5.67, 22.97], [-2.0, 4.25, 22.97], [-2.01, 2.85, 24.94], [-0.03, 7.15, 24.87], [0.05, 5.58, 26.69], [-2.05, 4.35, 26.91], [-1.93, 2.37, 28.23], [0.08, 6.8, 28.74], [-3.72, 9.12, 49.08], [-2.13, 7.92, 49.24], [-4.3, 5.11, 48.83], [-5.78, 6.03, 49.18], [-4.65, 3.38, 48.36], [-3.13, 2.24, 48.33], [-5.15, 7.79, 48.35], [-2.93, 6.22, 48.25], [-6.82, 4.91, 46.36], [-1.12, 9.26, 46.33], [-3.24, 6.45, 46.33], [-4.84, 7.43, 46.32], [-3.69, 4.82, 45.51], [-2.19, 3.65, 45.44], [-4.17, 9.17, 45.45], [-1.98, 7.56, 45.4], [-5.88, 6.3, 43.54], [-4.13, 5.0, 43.52], [-2.27, 7.81, 43.51], [-3.86, 8.81, 43.45], [-2.71, 6.21, 42.64], [-1.23, 5.03, 42.58], [-3.21, 10.56, 42.58], [-1.01, 8.94, 42.55], [-4.92, 7.66, 40.67], [-3.17, 6.36, 40.65], [-1.31, 9.17, 40.65], [-2.91, 10.17, 40.59], [-1.75, 7.57, 39.78], [-0.27, 6.39, 39.72], [-6.25, 6.25, 39.71], [-4.04, 4.63, 39.69], [-3.96, 9.02, 37.81], [-2.21, 7.72, 37.79], [-4.35, 4.86, 37.79], [-5.94, 5.86, 37.73], [-0.79, 8.93, 36.92], [0.69, 7.75, 36.86], [-5.29, 7.61, 36.85], [-3.09, 5.99, 36.83], [-2.99, 10.44, 34.96], [-1.24, 9.15, 34.95], [-3.37, 6.22, 34.92], [-4.95, 7.23, 34.86], [-3.82, 4.62, 34.0], [-2.35, 3.45, 34.03], [-4.29, 9.02, 34.06], [-2.08, 7.4, 34.04], [-6.05, 6.12, 32.08], [-4.33, 4.77, 31.98], [-2.38, 7.67, 32.15], [-3.9, 8.78, 32.05], [-2.89, 6.05, 31.39], [-1.51, 4.96, 31.61], [-3.57, 10.63, 31.08], [-1.11, 8.63, 31.07], [0.28, 6.28, 49.08], [1.86, 5.09, 49.24], [-0.31, 2.27, 48.83], [-1.79, 3.19, 49.18], [-0.66, 0.55, 48.36], [-7.13, 5.07, 48.33], [-1.16, 4.95, 48.35], [1.07, 3.38, 48.25], [-2.83, 2.07, 46.36], [2.88, 6.42, 46.33], [0.75, 3.61, 46.33], [-0.85, 4.59, 46.32], [0.31, 1.98, 45.51], [-6.19, 6.48, 45.44], [-0.18, 6.33, 45.45], [2.02, 4.72, 45.4], [-1.88, 3.46, 43.54], [-0.13, 2.16, 43.52], [1.73, 4.97, 43.51], [0.13, 5.98, 43.45], [1.29, 3.38, 42.64], [-5.23, 7.87, 42.58], [0.79, 7.72, 42.58], [2.99, 6.11, 42.55], [-0.92, 4.82, 40.67], [0.83, 3.52, 40.65], [2.69, 6.33, 40.65], [1.09, 7.34, 40.59], [2.25, 4.74, 39.78], [-4.27, 9.23, 39.72], [-2.25, 3.41, 39.71], [-0.05, 1.79, 39.69], [0.04, 6.18, 37.81], [1.79, 4.88, 37.79], [-0.35, 2.02, 37.79], [-1.95, 3.02, 37.73], [3.2, 6.1, 36.92], [-3.31, 10.59, 36.86], [-1.29, 4.77, 36.85], [0.91, 3.15, 36.83], [1.06, 7.56, 34.96], [2.81, 6.27, 34.88], [0.61, 3.4, 34.96], [-0.99, 4.42, 34.87], [0.21, 1.86, 34.02], [-6.33, 6.32, 34.01], [-0.3, 6.19, 34.1], [1.88, 4.48, 34.06], [-1.97, 3.25, 32.1], [-0.12, 2.08, 32.0], [1.64, 4.72, 32.17], [0.04, 5.72, 32.11], [1.47, 3.25, 30.96], [-5.15, 7.62, 31.31], [0.88, 7.35, 31.2], [2.81, 6.04, 31.63]], "relaxed_positions_A": [[-4.0, 5.25, 7.45], [-2.0, 9.75, 6.76], [-2.0, 8.52, 8.89], [-4.0, 7.1, 9.01], [-3.99, 5.65, 11.0], [-2.0, 9.89, 10.96], [-2.0, 8.51, 12.98], [-4.0, 7.09, 12.98], [-4.0, 5.67, 14.98], [-2.0, 9.92, 14.98], [-2.0, 8.51, 16.98], [-4.0, 7.09, 16.98], [-4.0, 5.67, 18.98], [-2.0, 9.92, 18.98], [-2.0, 8.51, 20.97], [-4.0, 7.09, 20.97], [-4.0, 5.67, 22.97], [-2.0, 9.92, 22.97], [-2.01, 8.59, 25.07], [-3.97, 7.1, 24.99], [-4.13, 5.86, 27.12], [-1.93, 9.87, 27.22], [-1.73, 8.28, 29.34], [-4.11, 7.48, 28.99], [-4.0, 10.93, 7.45], [1.99, 4.08, 6.76], [2.0, 2.85, 8.89], [-0.0, 1.43, 9.01], [-3.99, 11.33, 11.0], [2.0, 4.22, 10.96], [2.0, 2.84, 12.98], [0.0, 1.42, 12.98], [0.0, 0.0, 14.98], [2.0, 4.25, 14.98], [2.0, 2.84, 16.98], [0.0, 1.42, 16.98], [0.0, 0.0, 18.98], [2.0, 4.25, 18.98], [2.0, 2.84, 20.97], [0.0, 1.42, 20.97], [0.0, 0.0, 22.97], [2.0, 4.25, 22.97], [-5.99, 8.47, 24.97], [-0.01, 1.39, 24.97], [-3.96, 11.23, 26.9], [1.97, 4.22, 26.96], [1.7, 3.03, 29.11], [0.06, 1.24, 28.91], [-0.0, 5.25, 7.45], [-2.0, 4.08, 6.76], [-2.0, 2.85, 8.89], [-0.0, 7.1, 9.01], [0.0, 5.65, 11.0], [-2.0, 4.22, 10.96], [-2.0, 2.84, 12.98], [0.0, 7.09, 12.98], [0.0, 5.67, 14.98], [-2.0, 4.25, 14.98], [-2.0, 2.84, 16.98], [0.0, 7.09, 16.98], [0.0, 5.67, 18.98], [-2.0, 4.25, 18.98], [-2.0, 2.84, 20.97], [0.0, 7.09, 20.97], [0.0, 5.67, 22.97], [-2.0, 4.25, 22.97], [-2.01, 2.85, 24.95], [-0.03, 7.16, 24.87], [0.04, 5.58, 26.67], [-2.06, 4.37, 26.93], [-1.91, 2.39, 28.27], [0.09, 6.81, 28.73], [-3.72, 9.1, 49.09], [-2.13, 7.9, 49.26], [-4.3, 5.09, 48.84], [-5.78, 6.01, 49.19], [-4.65, 3.36, 48.37], [-3.13, 2.22, 48.34], [-5.15, 7.76, 48.36], [-2.92, 6.19, 48.26], [-6.82, 4.88, 46.37], [-1.11, 9.24, 46.34], [-3.24, 6.42, 46.34], [-4.84, 7.41, 46.33], [-3.68, 4.8, 45.53], [-2.19, 3.62, 45.45], [-4.17, 9.15, 45.46], [-1.97, 7.54, 45.42], [-5.87, 6.28, 43.55], [-4.12, 4.98, 43.53], [-2.26, 7.79, 43.52], [-3.86, 8.79, 43.46], [-2.71, 6.19, 42.65], [-1.23, 5.01, 42.6], [-3.21, 10.54, 42.59], [-1.0, 8.92, 42.57], [-4.92, 7.63, 40.69], [-3.17, 6.34, 40.67], [-1.31, 9.15, 40.66], [-2.9, 10.15, 40.6], [-1.75, 7.55, 39.79], [-0.27, 6.37, 39.73], [-6.24, 6.23, 39.73], [-4.04, 4.61, 39.7], [-3.96, 8.99, 37.82], [-2.21, 7.7, 37.8], [-4.34, 4.84, 37.8], [-5.94, 5.84, 37.74], [-0.79, 8.91, 36.93], [0.69, 7.73, 36.87], [-5.29, 7.59, 36.86], [-3.08, 5.97, 36.84], [-2.98, 10.41, 34.97], [-1.24, 9.12, 34.96], [-3.37, 6.19, 34.93], [-4.95, 7.22, 34.87], [-3.83, 4.6, 34.02], [-2.35, 3.43, 34.03], [-4.28, 8.99, 34.06], [-2.07, 7.38, 34.06], [-6.04, 6.09, 32.09], [-4.32, 4.75, 32.0], [-2.38, 7.64, 32.16], [-3.9, 8.75, 32.08], [-2.87, 6.03, 31.42], [-1.5, 4.93, 31.59], [-3.56, 10.59, 31.1], [-1.11, 8.61, 31.09], [0.28, 6.26, 49.09], [1.87, 5.07, 49.26], [-0.3, 2.25, 48.84], [-1.79, 3.17, 49.19], [-0.65, 0.53, 48.37], [-7.12, 5.05, 48.34], [-1.15, 4.93, 48.36], [1.07, 3.36, 48.26], [-2.82, 2.05, 46.37], [2.88, 6.4, 46.34], [0.76, 3.59, 46.34], [-0.84, 4.57, 46.33], [0.31, 1.96, 45.53], [-6.19, 6.46, 45.45], [-0.18, 6.31, 45.46], [2.02, 4.7, 45.42], [-1.88, 3.44, 43.55], [-0.13, 2.14, 43.53], [1.73, 4.95, 43.52], [0.13, 5.95, 43.46], [1.29, 3.35, 42.65], [-5.22, 7.85, 42.6], [0.79, 7.7, 42.59], [2.99, 6.08, 42.57], [-0.92, 4.8, 40.69], [0.83, 3.5, 40.67], [2.69, 6.31, 40.66], [1.09, 7.31, 40.6], [2.25, 4.71, 39.79], [-4.27, 9.21, 39.73], [-2.25, 3.39, 39.73], [-0.05, 1.77, 39.7], [0.04, 6.16, 37.82], [1.79, 4.86, 37.8], [-0.35, 2.0, 37.8], [-1.95, 3.0, 37.74], [3.21, 6.07, 36.93], [-3.31, 10.57, 36.87], [-1.29, 4.75, 36.86], [0.91, 3.13, 36.84], [1.06, 7.53, 34.97], [2.82, 6.24, 34.88], [0.61, 3.38, 34.97], [-1.0, 4.4, 34.88], [0.22, 1.84, 34.03], [-6.33, 6.3, 34.01], [-0.29, 6.16, 34.1], [1.88, 4.45, 34.08], [-1.96, 3.22, 32.11], [-0.12, 2.06, 32.01], [1.64, 4.7, 32.19], [0.04, 5.7, 32.12], [1.47, 3.24, 30.97], [-5.15, 7.59, 31.31], [0.86, 7.34, 31.21], [2.83, 6.01, 31.68]], "largest_force_eV_per_A": 0.049}, "run_times": ["structure search with the learned potential PET-MAD and D3 (184 atoms): 399 s on 16 vCPUs (AMD EPYC).", "r²SCAN+rVV10 potentials and edges of a bulk crystal in our DFT code, 2 runs (4 to 8 atoms): 4 to 7 s each on 16 vCPUs (AMD EPYC, Intel Xeon).", "HSE06 band edges of a bulk crystal in our DFT code, 2 runs (4 to 8 atoms): 5 to 9 s each on 16 vCPUs (AMD EPYC).", "r²SCAN+rVV10 relaxation of a slab in our DFT code, 5 runs (72 to 184 atoms): 52 to 521 s each on 16 vCPUs (Intel Xeon).", "r²SCAN+rVV10 single point of a slab in our DFT code, 5 runs (72 to 184 atoms): 58 to 282 s each on 16 vCPUs (Intel Xeon)."]}